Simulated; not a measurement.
{"formula": "La2Rh2Ir5", "space_group": "R-3m", "property": "orbital make-up of the electronic states", "method": {"name": "r²SCAN, with Löwdin's projections of the states", "program": "our DFT code", "known_error": "In our tests on 61 crystals, our DFT code and VASP agreed within 0.05 eV on a centre and 1 point on a share nine times in ten, but another choice of orbitals often changes a share by 10 to 60% of itself, and typically moves a centre by 0.1 eV, or by 0.3 for an early metal's d and 0.7 for a metal's p."}, "notes": ["Our DFT code projects the states on free atoms' orbitals, made orthogonal by Löwdin's method, and our own script averages over energy, so counts and shares are approximate.", "A shell's centre is the mean energy of the middle 80% of its filled states, over all its element's atoms, and its marks are the means around their 10% and 90% points. Its count includes its share of the bonds, so a formally empty shell has one too.", "Energies are from the Fermi level, and states are counted down to −12 eV, or −17 for La 5d. A shell may have gaps between its marks, so its centre is a mean and needn't be a level. Weight in a distant band can pull a mark far out, and the centre too.", "Densities of states are of both spins, and are converged to about 5%, except beside narrow peaks and in dips. Those at the Fermi level are averaged over about 0.1 eV, so beside a steep edge they take in its tail.", "The rest of the states lies in shells that aren't named, such as most elements' outer s, or in no orbital, as between the atoms. Most metals' empty p shells aren't projected on, so their neighbours' counts and shares take in part of that weight.", "The d shell of La is wide enough to take in part of the neighbours' states, so its weight in the filled states and at the Fermi level can be too high.", "The f shell of La is empty in the free atom, so its count is mixed in from other states, and its weight in the filled states and at the Fermi level depends much on the projection.", "These states are calculated without spin–orbit coupling, which would split Ir 5d."], "values": {"filled_shells": {"La 5d": {"electrons_per_atom": 2.2, "centre_eV": -2.88, "lower_mark_eV": -5.6, "upper_mark_eV": -0.7}, "La 4f": {"electrons_per_atom": 0.2, "centre_eV": -1.86, "lower_mark_eV": -4.4, "upper_mark_eV": -0.4}, "Rh 4d": {"electrons_per_atom": 8.2, "centre_eV": -2.53, "lower_mark_eV": -5.0, "upper_mark_eV": -0.5}, "Ir 5d": {"electrons_per_atom": 7.9, "centre_eV": -2.89, "lower_mark_eV": -5.2, "upper_mark_eV": -0.7}}, "states_at_the_fermi_level_per_eV_per_atom": 0.83, "mean_states_per_eV_per_atom_in_ranges_from_the_fermi_level": {"−1.5 to 0 eV": 1.34, "−0.3 to 0 eV": 1.02, "0 to 0.3 eV": 0.76, "0 to 1.5 eV": 0.67}, "shares_at_the_fermi_level_percent": {"Ir 5d": 57, "Rh 4d": 27, "La 5d": 7, "La 4f": 1, "the rest": 8}, "states_at_the_fermi_level_per_eV_per_atom_of_its_element": {"La 5d": 0.26, "La 4f": 0.055, "Rh 4d": 1.0, "Ir 5d": 0.84}}, "structure": {"cell": {"a": 5.339, "c": 39.585}, "sites": [["La", "6c", 0, 0, 0.3526], ["La", "6c", 0, 0, 0.4497], ["Rh", "6c", 0, 0, 0.1117], ["Rh", "6c", 0, 0, 0.2219], ["Ir", "3a", 0, 0, 0], ["Ir", "9d", 0.5, 0, 0.5], ["Ir", "18h", 0.1662, 0.8338, 0.9421]], "relaxed_in": "r²SCAN", "starting_structure": "a guess, made by putting other elements into another crystal's structure, and relaxing or resizing it with learned potentials"}, "ground_state": {"method": "r²SCAN", "program": "our DFT code", "energy_above_hull_meV_per_atom": 0, "magnetic_order": "none"}, "notes_on_the_results": {"notes": ["Within 1.5 eV of the Fermi level the density of states, per eV and atom and averaged over about 0.1 eV, is highest (1.80) at −0.75 eV. Within 1.5 eV of the Fermi level it is lowest (0.46) at +0.75 eV."]}, "run_times": {"this_property": ["Our DFT code, r²SCAN single point with density of states (18 atoms, 8×8×8 k-mesh, 14×14×14 k-mesh for the density of states): 3.4 min on 16 vCPUs (Intel Xeon)."]}}